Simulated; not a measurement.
{"property": "local vibrational modes of a defect", "host": "4H-SiC", "formula": "SiC", "defect": "Ga on a site of Si paired with S on a site of C", "symbol": "Ga_Si–S_C", "charge": "0", "space_group_of_the_host": "P6_3mc", "series": ["Local modes of S on a site of C paired with another defect, in 4H-SiC", "Local modes of Ga_Si–S_C in 4H-SiC, by charge", "Local modes of Ga_Si–S_C(0) across hosts"], "method": "Every value is calculated by DFT, and not measured, in the plane-wave PAW program VASP 6.6.1, and is in the meta-GGA r²SCAN unless it's under another method's name. The cell has 160 sites, on the lattice of r²SCAN in our DFT code, with one mean-value k-point, a cutoff of 500 eV and the PAW files C_GW_new, Ga_d_GW, S_GW and Si. Each run began with a rough one in PBEsol. The form and spin that it starts from were the lowest at this charge in HSE06, in a search of many sites, shapes and spins in our DFT code, on an earlier build, in which this charge is stable for some Fermi levels. That leaves out states whose carrier spreads into the host's bands. Such a search misses a lower form in about 4% of cases. r²SCAN relaxed that start, and moved the light atom (S#1) by ±0.02 Å along three axes. The other force constants began as the perfect supercell's in r²SCAN, with guessed springs for new bonds. Those that a local mode needs were then calculated, by further moves along it, until at least 95% of it lay along calculated moves. That analysis is by our own code. To compare methods, r²SCAN, the screened hybrid HSE06 and the GGAs PBEsol and RPBE were each set to relax the defect in a cell of 96 sites with one k-point, and to move one light atom there along its stiffest axis. All keep that one lattice. Each method's own would change its values. There is no dispersion term, spin–orbit coupling, temperature or zero-point expansion of the lattice.", "lab_check": "For modes of heavier atoms, r²SCAN passed a check against 45 measured lines in semiconductors, with none in an oxide. It found no mode for one. Its harmonic values of the rest were 2.0% off on average and 9% at worst, and its changes between defects in one host were 8% off, with the right sign in 269 of the 270 that were over 3%. HSE06 was about 2% off, and PBEsol and RPBE 3 to 4% too low. Over both H and heavier atoms, 45 isotope shifts were 4.6% off. Most of the measured lines were read in abstracts, reviews and tables, and no mode in a gap of the host's bands was among them.", "known_error": "Most defects' modes in such crystals differ by under 3% between this cell and a smaller one. But among those for which the smaller was given up, as here, they differed by up to 15%, and no cell larger than this one was tried. Harder PAW files at 950 eV changed 115 defects' modes by 0.5% on average and 7% at most. Moving every atom changed three defects' by at most 0.2%. A mode near a band's edge can count as local in one cell and not in another, and one can be missed if it's weakly localised, above all in a gap, or if it lies mostly on a displaced neighbour. Under 1,000 cm⁻¹ HSE06's values, which come from its forces, are now and then rough. ", "definitions": "A local mode here lies outside the perfect crystal's phonon bands (over 1% above their top, or in a gap and 2.5% clear of them), and has at least 30% of its kinetic energy on the light atoms and their neighbours. The defect's other atoms may have modes of their own, which are given apart, and only where they were calculated and lie over 2% above the bands. The point group is that of the atoms within about 3 Å of the defect, to 0.05 Å. Modes that it makes degenerate are given as one, at their mean, since the cell's shape and its k-points can split them, and can lower the point group too. Wavenumbers are harmonic unless they're called anharmonic, and are for each element's commonest isotope. Whether a mode shows in infrared absorption or Raman scattering isn't calculated. A light atom's force constants and own wavenumbers are with every other atom held, along its three principal axes, and aren't lines of a spectrum. Its quartiles are those of the wavenumbers among which its kinetic energy along that axis is shared once all atoms move. Inside the host's bands these are rough, since they rest mostly on the perfect crystal's force constants, and are no sharp lines. A small v is a vacancy.", "notes": ["HSE06, PBEsol and RPBE lose r²SCAN's one long S–Si bond, and the spin on that Si, so their wavenumbers are for a somewhat different state.", "A smaller cell, of 96 sites, was tried first and given up. A light atom's bond came out 1.6% off the search's."], "structure_in_r²SCAN": {"shape": "One Ga lies on a 4-fold site of Si, with 3 C at 1.95 Å and 1 S at 2.26 Å. One S lies on a 4-fold site of C, with 3 Si at 2.15 to 2.27 Å and 1 Ga at 2.26 Å. Those two atoms are 2.26 Å apart.", "point_group": "Cs", "atoms_Å": {"S#1": "0.000 0.000 0.000", "Si#2": "1.748 -1.065 0.642", "Si#3": "-1.754 -1.063 0.637", "Ga#4": "-0.005 -0.053 -2.264", "Si#5": "-0.004 2.155 0.712"}, "largest_force_left_eV/Å": 0.009}, "electrons_in_r²SCAN": {"net_spin_μB": 1, "moments_in_the_atoms'_spheres_μB": {"Si#5": 0.09}, "least_gap_within_one_spin_at_the_k_point_eV": 0.76, "energies_of_other_net_spins_above_it_unrelaxed_with_96_sites_and_one_k_point_eV": {"3 μB": 3.1}}, "top_of_the_host's_phonon_bands_in_r²SCAN": "956 cm⁻¹, from the force constants of a perfect cell of 160 sites. Those lack the long-range field of the longest longitudinal optical waves, which may lie higher, or in a gap. Without that field a gap among the optical bands can also close, and a mode in it then isn't listed.", "local_modes": "In r²SCAN none was found about S#1, whose motion is shared among the host's own modes, or only weakly localised.", "light_atoms_in_r²SCAN": [{"atom": "S#1", "neighbours_Å": {"Si#2": 2.145, "Si#3": 2.148, "Ga#4": 2.264, "Si#5": 2.269}, "principal_axes": [{"axis": "-1.00 0.04 -0.03", "force_constant_eV/Å²": 21.1, "own_wavenumber_cm⁻¹": 424, "quartiles_cm⁻¹": [270, 390, 530]}, {"axis": "-0.04 -0.51 0.86", "force_constant_eV/Å²": 19.5, "own_wavenumber_cm⁻¹": 407, "quartiles_cm⁻¹": [310, 410, 450]}, {"axis": "0.02 0.86 0.51", "force_constant_eV/Å²": 16.0, "own_wavenumber_cm⁻¹": 369, "quartiles_cm⁻¹": [290, 380, 430]}]}], "own_wavenumber_of_S#1_along_its_stiffest_axis": {"by_method_with_96_sites_and_one_k_point_cm⁻¹": {"r²SCAN": 418, "HSE06": 408, "PBEsol": 396, "RPBE": 401}, "methods'_range_as_%_of_their_mean": 5.4}, "bonds_by_method_with_96_sites_and_one_k_point_Å": {"mean from S#1 to Si#2 and Si#3": {"r²SCAN": 2.155, "HSE06": 2.171, "PBEsol": 2.174, "RPBE": 2.175}}, "host_crystal": {"primitive_cell_Å": ["3.0779 0.0000 0.0000", "-1.5390 2.6655 0.0000", "0.0000 0.0000 10.0772"], "supercell_matrices": {"160 sites": [[0, 4, 0], [2, -1, -1], [-5, -2, 0]], "96 sites": [[4, 2, 0], [-2, 2, 0], [1, 2, 1]]}}, "run_times": ["r²SCAN relaxation, force constants and local modes, in VASP, in the small cell (96 atoms): 1,155 s on 16 vCPUs (AMD EPYC).", "r²SCAN relaxation, force constants and local modes, in VASP, in the main cell (160 atoms): 3,368 s on 16 vCPUs (AMD EPYC).", "r²SCAN relaxation and displacements, in VASP, in the small cell (96 atoms): 1,610 s on 16 vCPUs (AMD EPYC).", "HSE06 relaxation and displacements, in VASP, in the small cell (96 atoms): 2,265 s on 32 vCPUs (AMD EPYC).", "PBEsol relaxation and displacements, in VASP, in the small cell (96 atoms): 488 s on 16 vCPUs (AMD EPYC).", "RPBE relaxation and displacements, in VASP, in the small cell (96 atoms): 586 s on 16 vCPUs (AMD EPYC).", "r²SCAN single point at another spin, in VASP, in the small cell (96 atoms): 189 s on 16 vCPUs (AMD EPYC)."]}